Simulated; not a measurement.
{"series": "The (110) films of Nb (bcc), with N on the upper face", "what_changes": "the thickness", "about": "These values are gathered from the members' own records, and the series may have further members that aren't given here. A pair of members is compared in the methods that have both. The methods disagree on it if two put it in opposite orders, each by more than any stated margin, and it's otherwise too close to tell if one is within that margin. Signs are counted likewise. A percentage is null where the mean size is within the margin. Agreement between methods doesn't show that they're right.", "quantities": [{"quantity": "the ballistic conductance per area along [1-1-1], in 1/(fΩ m²)", "methods_and_checks": ["Plane-wave DFT in VASP, for perfect, free-standing cuts through the crystal, relaxed in r²SCAN, and scaled to each other method's lattice. The cover has one atom in every 2 repeats of the bare film, or 6.4 per nm². It's perfectly ordered, so it changes the bands but scatters nothing. Its atoms lie 3.3 Å apart, in rows that are 4.7 Å apart and run at 55° to [1-1-1] and 0° to [001]. Sizes are nominal. The ballistic conductance counts the open channels at 300 K, and isn't a resistivity. It hasn't been checked against measurements."], "members": [{"member": "0.70 nm, of Nb6N", "r²SCAN": 0.944, "PBEsol": 1.03, "RPBE": 0.958}, {"member": "1.17 nm, of Nb10N", "note": "It has moments in r²SCAN, unlike the bulk in these runs. r²SCAN tends to overestimate a metal's moments, so they may be too large or spurious. The methods differ by over half on the largest moment, which is part of their spread.", "r²SCAN": 0.953, "PBEsol": 1.06, "RPBE": 1.02}], "agreement": {"margin": 0.06, "all methods": {"on_each_member's_sign": {"agree": 2, "disagree": 0}, "on_each_pair's_order": {"agree": 0, "disagree": 0, "too_close_to_tell": 1}}, "PBEsol against r²SCAN": {"on_each_member's_sign": {"agree": 2, "disagree": 0}, "on_each_pair's_order": {"agree": 0, "disagree": 0, "too_close_to_tell": 1}, "mean_difference": 0.0965, "mean_absolute_difference_as_percent_of_the_mean_size": 10.2, "mean_absolute_difference_in_changes_between_members_as_percent_of_their_mean_size": null}, "RPBE against r²SCAN": {"on_each_member's_sign": {"agree": 2, "disagree": 0}, "on_each_pair's_order": {"agree": 0, "disagree": 0, "too_close_to_tell": 1}, "mean_difference": 0.0405, "mean_absolute_difference_as_percent_of_the_mean_size": 4.3, "mean_absolute_difference_in_changes_between_members_as_percent_of_their_mean_size": null}}}, {"quantity": "the ballistic conductance per area along [001], in 1/(fΩ m²)", "methods_and_checks": ["Plane-wave DFT in VASP, for perfect, free-standing cuts through the crystal, relaxed in r²SCAN, and scaled to each other method's lattice. The cover has one atom in every 2 repeats of the bare film, or 6.4 per nm². It's perfectly ordered, so it changes the bands but scatters nothing. Its atoms lie 3.3 Å apart, in rows that are 4.7 Å apart and run at 55° to [1-1-1] and 0° to [001]. Sizes are nominal. The ballistic conductance counts the open channels at 300 K, and isn't a resistivity. It hasn't been checked against measurements."], "members": [{"member": "0.70 nm, of Nb6N", "r²SCAN": 1.17, "PBEsol": 1.18, "RPBE": 1.15}, {"member": "1.17 nm, of Nb10N", "note": "It has moments in r²SCAN, unlike the bulk in these runs. r²SCAN tends to overestimate a metal's moments, so they may be too large or spurious. The methods differ by over half on the largest moment, which is part of their spread.", "r²SCAN": 1.21, "PBEsol": 1.32, "RPBE": 1.3}], "agreement": {"margin": 0.06, "all methods": {"on_each_member's_sign": {"agree": 2, "disagree": 0}, "on_each_pair's_order": {"agree": 0, "disagree": 0, "too_close_to_tell": 1}}, "PBEsol against r²SCAN": {"on_each_member's_sign": {"agree": 2, "disagree": 0}, "on_each_pair's_order": {"agree": 0, "disagree": 0, "too_close_to_tell": 1}, "mean_difference": 0.06, "mean_absolute_difference_as_percent_of_the_mean_size": 5.0, "mean_absolute_difference_in_changes_between_members_as_percent_of_their_mean_size": null}, "RPBE against r²SCAN": {"on_each_member's_sign": {"agree": 2, "disagree": 0}, "on_each_pair's_order": {"agree": 0, "disagree": 0, "too_close_to_tell": 1}, "mean_difference": 0.035, "mean_absolute_difference_as_percent_of_the_mean_size": 4.6, "mean_absolute_difference_in_changes_between_members_as_percent_of_their_mean_size": null}}}, {"quantity": "the adsorption energy over half a molecule, in eV", "methods_and_checks": ["Plane-wave DFT in VASP, for perfect, free-standing cuts through the crystal, relaxed in r²SCAN, and scaled to each other method's lattice. The cover has one atom in every 2 repeats of the bare film, or 6.4 per nm². It's perfectly ordered, so it changes the bands but scatters nothing. Its atoms lie 3.3 Å apart, in rows that are 4.7 Å apart and run at 55° to [1-1-1] and 0° to [001]. Sizes are nominal. The ballistic conductance counts the open channels at 300 K, and isn't a resistivity. It hasn't been checked against measurements."], "members": [{"member": "0.70 nm, of Nb6N", "r²SCAN": -2.07, "PBEsol": -1.96, "RPBE": -1.57}, {"member": "1.17 nm, of Nb10N", "note": "It has moments in r²SCAN, unlike the bulk in these runs. r²SCAN tends to overestimate a metal's moments, so they may be too large or spurious. The methods differ by over half on the largest moment, which is part of their spread.", "r²SCAN": -2.0, "PBEsol": -1.86, "RPBE": -1.46}], "agreement": {"margin": 0.03, "all methods": {"on_each_member's_sign": {"agree": 2, "disagree": 0}, "on_each_pair's_order": {"agree": 1, "disagree": 0}}, "PBEsol against r²SCAN": {"on_each_member's_sign": {"agree": 2, "disagree": 0}, "on_each_pair's_order": {"agree": 1, "disagree": 0}, "mean_difference": 0.125, "mean_absolute_difference_as_percent_of_the_mean_size": 6.1, "mean_absolute_difference_in_changes_between_members_as_percent_of_their_mean_size": 42.9}, "RPBE against r²SCAN": {"on_each_member's_sign": {"agree": 2, "disagree": 0}, "on_each_pair's_order": {"agree": 1, "disagree": 0}, "mean_difference": 0.52, "mean_absolute_difference_as_percent_of_the_mean_size": 25.6, "mean_absolute_difference_in_changes_between_members_as_percent_of_their_mean_size": 57.1}}}]}